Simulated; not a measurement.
{"reaction": "Al(CH3)2Cl + BH3 → AlH(CH3)Cl + BH2CH3", "what": "Exchange of ligands in the gas: CH3 on Al changes places with H on the B of BH3.", "about": "One reaction of two uncharged molecules in the gas. The first is a precursor for atomic layer or chemical vapour deposition, a fragment of one or the product of its earlier exchanges, and the other a co-reactant, etchant, by-product or radical that it may meet. Such reactions run where doses overlap, and are only analogues of those on a surface. The reaction was listed by rule, so the same pair may react faster in another way, and its molecules may never have been made. Each is taken as a monomer, though some, such as BH3 and many of Al's, dimerise. Formulas show which atoms are joined, and no multiple bonds.", "method": {"program": "PySCF 2.15.1, in Gaussian basis sets with density fitting. Elements beyond Kr have scalar-relativistic core potentials, and lighter ones no relativity.", "search": "The learned potential OrbMol-v2 searched each molecule's shapes, conformers and spins. It sought the path from random guesses with the bonds half made, and by drawing the free molecules together, and followed each saddle down on both sides. Isomers of one complex are taken to interconvert freely.", "structures": "The lowest few forms of each molecule and the lowest path's saddles were relaxed in ωB97X-D3(BJ), in def2-TZVP with def2-SVP on C and H. So were that path's intermediates, and the reactants' complex and the deepest one where the potential binds them by over 34 kJ/mol, in one whole spin. That functional also gave the harmonic vibrations (by finite differences), the dipoles, the Mayer bond orders and the Hirshfeld charges, whose free atoms are spherical, spin-restricted Hartree–Fock ones.", "energies": "Single points on those structures in def2-TZVPD, with no counterpoise correction. ωB97M-V is the main method, and each molecule has the spin that is lowest in it. Open shells are unrestricted, and so is a singlet saddle, pair's complex or molecule with a partly filled d shell, where ωB97X-D3(BJ) finds that lower. Those states were tested for stability only in that functional, from which the others start. The d⁰ molecules of Cr, Ru and Os were tested too, unless a doubt says otherwise, but are taken as open shells only where all four functionals prefer that by 8 kJ/mol or more, since exact exchange favours it. Other singlet molecules are restricted and untested. r²SCAN has no exact exchange, and usually puts barriers too low. Spin–orbit coupling is left out, but for the levels of free O, OH and halogen atoms, which are from separate first-order PBE0 runs in our DFT code.", "CCSD(T)": "On restricted Hartree–Fock orbitals with a frozen core, in def2-TZVPP, plus MP2's change on going to def2-QZVPP. It isn't extrapolated to a complete basis. Transition metals' outer s and p shells, and the d shells of Ga to Br and In to I, are correlated in these valence bases with no counterpoise correction, which overbinds their saddles and complexes (by up to 26 kJ/mol, or 39%, in a few tests in MP2).", "thermal_terms": "Ideal gases at 1 bar, of rigid rotors with unscaled harmonic vibrations, each in one conformer. The entropy of modes under about 100 cm⁻¹ is damped by Grimme's formula. All the methods share these terms.", "rates": "Transition-state theory from the free reactants over each saddle, with Eckart's tunnelling. That is in series with their meeting, as hard spheres 5 Å across, and with the products' parting, by detailed balance with such a meeting (or for a single product, with its falling apart at kT/h). They're forward rates, in the limit of high pressure, with any complex in a steady state. An error of 10 kJ/mol changes one eightfold at 300 °C. The shared entropies' error can be tenfold too, and isn't in the spread."}, "known_errors": ["Against measurements on small molecules, ωB97M-V missed three of our five marks. Its reaction enthalpies are off by 7 kJ/mol on average (8%) in 27 cases with no transition metal, which passed, and by 20 (24%) in 14 with one, which missed. Its 16 rates of abstraction are off threefold on average, which passed. Its 12 other rates are off twentyfold, and their changes between like cases by 106%, which missed. The worst are its only two of transition metals: Ti(NMe2)4 with NH3 is ten million times too slow, for no known reason, and Fe(CO)4 with H2, which changes spin, 20,000 times too fast. Its 20 activation energies are off by 7 kJ/mol (42%), which missed. In that order CCSD(T), which lacks that Ti case, is off by 6%, 16%, elevenfold, eightfold and 21%. Four more cases have no calculated rate. Nearly all the rates are of silanes and germanes, and none is of Mo, W, Ru, Rh or Ir, nor of an exchange between centres, a silylation, an addition to an oxo or a transfer of O.", "In 47 random cases with a rate, most of them small, a separate search from other random starts gave one over ten times higher in 1 (2%), by 300,000 times, and over ten times lower in 2.", "DFT refines only the potential's lowest saddle for a stage, unless that fails. "], "molecules": {"Al(CH3)2Cl": {"spin": "singlet", "reacting_bonds": ["Al–C 1.94 Å, order 1.10"], "charges_e": ["Al +0.58"], "dipole_D": 2.18, "symmetry_number": 2}, "BH3": {"spin": "singlet", "reacting_bonds": ["B–H 1.20 Å, order 0.98"], "charges_e": ["B +0.18"], "dipole_D": 0.0, "symmetry_number": 6}, "AlH(CH3)Cl": {"spin": "singlet", "reacting_bonds": ["Al–H 1.58 Å, order 0.95"], "charges_e": ["Al +0.55"], "dipole_D": 1.95, "symmetry_number": 1}, "BH2CH3": {"spin": "singlet", "reacting_bonds": ["B–C 1.56 Å, order 1.16"], "charges_e": ["B +0.18"], "dipole_D": 0.71, "symmetry_number": 1}}, "reaction_enthalpy_at_298_K_kJ_mol": {"ωB97M-V": -7.6, "PW6B95-D3(BJ)": -9.2, "PBE0-D3(BJ)": -10.2, "r²SCAN-D4": -9.0, "CCSD(T)": -4.9, "range": "5.3 kJ/mol, 65% of their mean size", "signs": "agree"}, "of_which_zero_point_kJ_mol": 1.9, "reaction_entropy_at_298_K_J_mol_K": 17.8, "ωB97M-V_reaction_free_energy_at_1_bar_kJ_mol": {"100 °C": -14.6, "200 °C": -16.8, "300 °C": -18.9, "400 °C": -21.2}, "paths": [{"whole_spin": "singlet", "tries": 64, "path": "The lowest found. A lower one may exist.", "stages": [{"no_barrier": "On the potential the free reactants can fall together into an intermediate with both the old and the new bonds with no barrier. ωB97X-D3(BJ) single points at 25 places on that approach, from +2 to -145 kJ/mol over those molecules in their lowest spins, show none over 4 kJ/mol, though one between two of them wouldn't show, and that functional and basis tend to bind more than ωB97M-V does."}, {"no_barrier": "On the potential the free products can fall together into an intermediate with both the old and the new bonds with no barrier. ωB97X-D3(BJ) single points at 25 places on that approach, from +1 to -137 kJ/mol over those molecules in their lowest spins, show none over 4 kJ/mol, though one between two of them wouldn't show, and that functional and basis tend to bind more than ωB97M-V does."}], "lowest_complexes_found": [{"what": "the products' complex", "enthalpy_over_the_free_reactants_at_298_K_kJ_mol": {"ωB97M-V": -137.8, "PW6B95-D3(BJ)": -149.9, "PBE0-D3(BJ)": -158.9, "r²SCAN-D4": -156.5, "range": "21.1 kJ/mol, 14% of their mean size", "signs": "agree"}, "entropy_at_298_K_J_mol_K": -158.4, "parting": ["Al–C 3.37 Å, order 0.00", "B–H 1.30 Å, order 0.50"], "forming": ["Al–H 1.73 Å, order 0.45", "B–C 1.59 Å, order 1.20"], "other_bonds_between_the_two": ["Al–B 2.16 Å, order 0.37", "Al–H 1.73 Å, order 0.45"], "charge_on_the_first_reactants_atoms_e": 0.13}, {"what": "an intermediate with both the old and the new bonds", "enthalpy_over_the_free_reactants_at_298_K_kJ_mol": {"ωB97M-V": -118.8, "PW6B95-D3(BJ)": -130.5, "PBE0-D3(BJ)": -139.2, "r²SCAN-D4": -137.1, "range": "20.4 kJ/mol, 16% of their mean size", "signs": "agree"}, "entropy_at_298_K_J_mol_K": -159.7, "parting": ["Al–C 2.15 Å, order 0.45", "B–H 1.29 Å, order 0.52"], "forming": ["Al–H 1.73 Å, order 0.44", "B–C 1.70 Å, order 0.81"], "other_bonds_between_the_two": ["Al–B 2.13 Å, order 0.36"], "charge_on_the_first_reactants_atoms_e": 0.2}, {"what": "the reactants' complex", "enthalpy_over_the_free_reactants_at_298_K_kJ_mol": {"ωB97M-V": -80.0, "PW6B95-D3(BJ)": -90.7, "PBE0-D3(BJ)": -96.2, "r²SCAN-D4": -93.1, "range": "16.2 kJ/mol, 18% of their mean size", "signs": "agree"}, "entropy_at_298_K_J_mol_K": -149.8, "parting": ["Al–C 1.94 Å, order 1.13", "B–H 1.27 Å, order 0.60"], "forming": ["Al–H 1.78 Å, order 0.35", "B–C 3.67 Å, order 0.00"], "other_bonds_between_the_two": ["Al–B 2.44 Å, order 0.17", "Cl–B 1.99 Å, order 0.67"], "charge_on_the_first_reactants_atoms_e": 0.17}]}], "rates": {"no_saddle": "The methods enter only by the reaction's free energy, so their agreement says nothing of the rate's error.", "°C": [100, 200, 300, 400], "log10_rate_constant_cm3_per_molecule_and_s": {"ωB97M-V": [-9.2, -9.2, -9.1, -9.1], "PW6B95-D3(BJ)": [-9.2, -9.2, -9.1, -9.1], "PBE0-D3(BJ)": [-9.2, -9.1, -9.1, -9.1], "r²SCAN-D4": [-9.2, -9.2, -9.1, -9.1], "CCSD(T)": [-9.2, -9.2, -9.1, -9.1], "range": [0.0, 0.1, 0.0, 0.0]}, "ωB97M-V_log10_chance_per_collision": [0.0, 0.0, 0.0, 0.0], "ωB97M-V_limited_at_300_°C_by": "the reactants' meeting, so this is only a ceiling, and the need to line up can make the real rate far lower"}, "doubts": ["Some of these results are doubtful; see the notes after them."], "notes_on_the_results": {"doubts": ["At 100 °C and 1 bar a complex's free energy in ωB97M-V is 64 kJ/mol under both the free reactants' and the products'. So once collisions have cooled it the pair can be held there, and the products may come far more slowly than this rate, which counts only free reactants."]}, "run_times": ["search over shapes, conformers and spins, with the learned potential OrbMol-v2, 4 runs (4 to 10 atoms): 12 to 28 s each on 4 vCPUs (AMD EPYC, Intel Xeon).", "ωB97X-D3(BJ) relaxations and vibrations, and single points in four functionals, in PySCF, 4 runs (4 to 10 atoms): 14 to 141 s each on 4 vCPUs (AMD EPYC, Intel Xeon).", "search for a reaction's path, with the learned potential OrbMol-v2 (14 atoms): 218 s on 16 vCPUs (AMD EPYC).", "ωB97X-D3(BJ) single points along a path, in PySCF, 2 runs (14 atoms): 113 to 130 s each on 8 vCPUs (AMD EPYC, Intel Xeon).", "ωB97X-D3(BJ) relaxation of a complex, its vibrations, and single points in four functionals, in PySCF, 3 runs (14 atoms): 292 to 360 s each on 8 vCPUs (AMD EPYC, Intel Xeon).", "CCSD(T) in a triple-zeta basis, and MP2 in that and a quadruple-zeta one, in PySCF (10 atoms): 167 s on 8 vCPUs (AMD EPYC).", "CCSD(T) in a triple-zeta basis, and MP2 in that and a quadruple-zeta one, in PySCF, 3 runs (4 to 7 atoms): 5 to 56 s each on 4 vCPUs (AMD EPYC)."]}